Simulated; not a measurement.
{"material": "Fm-3m TaN(100) on P4/nmm SrHBr(001)", "family": "metals on semiconductors and insulators", "design": {"substrate": "SrHBr", "film": "TaN Fm-3m", "fit": 1}, "method": "One abrupt interface between two stoichiometric slabs in vacuum, at 0 K, with the film strained to the substrate. Indices are on the axes of each space group's standard setting. Each crystal was relaxed beforehand in r²SCAN+rVV10 in VASP. The learned potential PET-MAD ranked its faces and endings, and with D3 chose the arrangement, and but for magnetic metals and some other magnets set the film's thinning and inner displacements and each slab's far face, which DFT holds as they are. r²SCAN+rVV10 in our DFT code (PAW, 480 eV, dipole correction) relaxed up to 6 Å on each side of the interface, and the same atoms of each slab alone, for up to three pairs of endings. The values are those of the pair with the highest work of separation less the cost of its two cuts, which is the potential's less what the bare slabs gain in DFT. Band edges are those of the unstrained bulk crystals in HSE06, plus any spin–orbit shift from r²SCAN in VASP, lined up by the atoms' potentials in each slab's middle, and followed to the interface along any field there.", "check_against_measurements": {"summary": "The barriers were compared with published measurements on 249 pairs, whatever face was measured and with a pair's two barriers related by its measured gap, and were 0.45 eV off for electrons and 0.53 for holes (root mean square), with the largest misses on wide gaps. Their differences between two substrates under one metal beat predicting none, though for electrons only narrowly without the gaps of over 5 eV, but those between two metals on one substrate didn't: they were 0.44 eV off against 0.38, though 70% of those measured at 0.2 eV or more had the right sign. The works were compared with those of 62 pairs, mostly from liquid drops on ceramics or glass and then raised by 28% (the median by which the solid metals' calculated surface energies exceed their liquids' measured surface tensions), and were 0.76 J/m² too high on average, most of all on nitrides, SiC and diamond, and their differences were worse than predicting none (1.04 against 0.54 J/m²). The dipole is unchecked. Where two metals' barriers were calculated to differ by 0.65 eV or more, the measured difference was typically a third of that, so a ranking of metals is the calculation's, and may not hold in real contacts. The 25 electron barriers that were calculated at 0.6 eV or less, with 1.5 eV or more for holes, were 0.5 eV too low on average. About a fifth of the library was added after this comparison: most of its magnets, ordered alloys and semimetals, every crystal of over 24 atoms, and those with Pr, Nd or a noble gas. Eleven electron barriers with those metals, seven of them Cr's, were then 0.77 eV off, or 0.43 without Cr on BN, which was 2.2 eV too low. Three more were stopped unfinished.", "properties": {"electron barrier": {"bar": "missed, with an error in a change of substrate of 0.63 eV, against a bar of 0.40 and 1.31 for predicting no change", "least_change_taken_as_resolved": "0.65 eV"}, "hole barrier": {"bar": "missed, with an error in a change of substrate of 0.80 eV, against a bar of 0.40 and 1.71 for predicting no change", "least_change_taken_as_resolved": "0.8 eV"}}, "failed": {"a barrier's change between two metals on one substrate": "an error of 0.44 eV, against a bar of 0.40 and 0.38 for predicting no change", "work of separation": "an error in a change of 1.04 J/m², against a bar of 0.45 and 0.54 for predicting no change"}}, "known_limit": "Against measurements of liquid metals on crystals with a gap, this method's works of separation did worse than predicting no change. They are those of ideal, clean faces, and can be many times the measured ones, above all on diamond, SiC and nitrides.", "warnings": ["Nothing tests how far the two crystals would react in time, or whether this interface could be grown. Other faces, endings or oxygen contents can give very different values."], "caution": "Some of these results are doubtful; see the notes after them.", "substrate": {"formula": "SrHBr", "space_group": "P4/nmm", "lattice_lengths_A": [4.213, 4.213, 7.243], "face": "(001)", "cells_in_the_ending": 1, "outer_planes_before_relaxing": "Br, Sr at 1.2 Å, H₂ at 2.5 Å", "on_the_relaxed_bare_face": "each element's outermost atom lies at a depth of 0.0 Å for Br, 1.3 Å for Sr and 2.6 Å for H", "hse06_gap_eV": 4.78, "r2scan_rvv10_gap_without_spin_orbit_coupling_eV": 4.16, "spin_orbit_coupling_included": true, "bare_ionisation_energy_eV": 6.96, "bare_electron_affinity_eV": 2.18}, "film": {"formula": "TaN", "space_group": "Fm-3m", "lattice_lengths_A": [4.389, 4.389, 4.389], "face": "(100)", "cells_in_the_ending": 1, "outer_planes_before_relaxing": "TaN, TaN at 2.2 Å", "on_the_relaxed_bare_face": "each element's outermost atom lies at a depth of 0.0 Å for N and 0.5 Å for Ta", "note": "The lattice lengths are the unstrained crystal's, and the bare levels the strained film's.", "bare_work_function_eV": 4.0}, "fit": "2 cells of TaN(100) on 1 of SrHBr(001), with [010] along [100], in 17.8 Å² and 42 atoms; the film is strained by −4.0% and −4.0% in the plane and +2.2% along its normal", "values": {"electron_barrier_eV": 0.71, "hole_barrier_eV": 4.07, "work_of_separation_J_per_m2": 0.12, "shortest_distance_across_A": 3.07, "interface_dipole_eV": 1.1}, "standard_errors": {}, "definitions": {"electron_barrier_eV": "The substrate's conduction edge less the Fermi level.", "hole_barrier_eV": "The Fermi level less the substrate's valence edge.", "work_of_separation_J_per_m2": "The energy to part the interface into two relaxed slabs, with the film still strained.", "shortest_distance_across_A": "The shortest distance between an atom of the substrate and one of the film.", "interface_dipole_eV": "How far joining raises the film's levels against the substrate's, from where a common vacuum level puts them."}, "search": ["the learned potential PET-MAD, with D3's dispersion, relaxed 32 placings, and has a work of separation of 0.45 J/m² for this one", "SrHBr ends, before relaxing and in one cell of its face, in Br, Sr at 1.2 Å, H₂ at 2.5 Å", "TaN ends, before relaxing and in one cell of its face, in TaN, TaN at 2.2 Å"], "other_endings": [], "bonding": "shortest distance across 3.07 Å (Ta–Br, the film's atom first); contacts within 1.17 times their covalent radii and 0.7 Å of both atoms' shortest: Ta–Br 5.6 per nm² at 3.07 Å", "structure": {"cell_A": [[4.213, 0.0, 0.0], [0.0, 4.213, 0.0], [0.0, 0.0, 48.0]], "symbols": "Br Sr H H Sr Br Br Sr H H Sr Br Br Sr H H Sr Br Ta N Ta N Ta N Ta N Ta N Ta N Ta N Ta N Ta N Ta N Ta N Ta N", "substrate_atoms": 18, "positions_from_the_learned_potential_A": [[2.11, 0.0, 6.71], [0.0, 2.11, 7.99], [0.0, 0.0, 9.32], [2.1, 2.11, 9.32], [2.1, 0.0, 10.67], [0.0, 2.11, 11.85], [2.11, 0.0, 14.04], [0.0, 2.11, 15.21], [0.0, 0.0, 16.57], [2.11, 2.11, 16.57], [2.11, 0.0, 17.93], [0.0, 2.11, 19.09], [2.11, 0.0, 21.29], [0.0, 2.11, 22.4], [0.0, 4.21, 23.81], [2.11, 2.11, 23.81], [2.11, 4.21, 25.1], [0.0, 2.1, 26.37], [4.21, 4.19, 40.92], [4.21, 2.08, 41.29], [4.21, 2.08, 38.89], [4.21, 4.19, 38.74], [4.21, 4.19, 35.95], [4.21, 2.08, 36.75], [4.21, 2.09, 33.87], [0.01, 4.2, 33.62], [0.02, 4.2, 31.31], [4.2, 2.09, 31.65], [4.21, 2.09, 29.29], [0.0, 4.2, 29.0], [2.1, 2.08, 40.92], [2.1, 4.19, 41.29], [2.1, 4.19, 38.89], [2.1, 2.08, 38.74], [2.11, 2.08, 35.95], [2.11, 4.19, 36.75], [2.12, 4.19, 33.88], [2.1, 2.09, 33.62], [2.1, 2.09, 31.31], [2.12, 4.19, 31.66], [2.11, 4.19, 29.38], [2.11, 2.09, 29.0]], "relaxed_positions_A": [[2.11, 0.0, 6.71], [0.0, 2.11, 7.99], [0.0, 0.0, 9.32], [2.1, 2.11, 9.32], [2.1, 0.0, 10.67], [0.0, 2.11, 11.85], [2.11, 0.0, 14.04], [0.0, 2.11, 15.21], [0.0, 0.0, 16.57], [2.11, 2.11, 16.57], [2.11, 0.0, 17.93], [0.0, 2.11, 19.09], [2.11, 0.0, 21.29], [-0.0, 2.11, 22.44], [-0.0, 4.21, 23.79], [2.11, 2.11, 23.79], [2.11, 4.21, 25.13], [0.0, 2.11, 26.31], [4.21, 4.45, 41.42], [4.21, 2.34, 41.79], [4.21, 2.34, 39.39], [4.21, 4.45, 39.25], [4.22, 4.45, 36.46], [4.22, 2.35, 37.25], [4.21, 2.11, 34.13], [0.0, 4.22, 33.58], [0.0, 4.21, 31.37], [4.21, 2.1, 31.75], [4.21, 2.11, 29.38], [0.0, 4.21, 28.95], [2.1, 2.34, 41.42], [2.1, 4.45, 41.79], [2.11, 4.45, 39.39], [2.11, 2.34, 39.25], [2.11, 2.35, 36.46], [2.11, 4.45, 37.25], [2.11, 4.21, 34.13], [2.11, 2.11, 33.58], [2.11, 2.1, 31.37], [2.11, 4.21, 31.73], [2.11, 4.21, 29.44], [2.11, 2.11, 28.94]], "largest_force_eV_per_A": 0.072}, "notes_on_the_results": {"warnings": ["In the joined cell, through much of the slab of TaN, some distances between neighbours have changed by about 0.6 Å beyond any strain, so it may no longer have the structure that is named."]}, "run_times": ["structure search with the learned potential PET-MAD and D3 (42 atoms): 81 s on 16 vCPUs (AMD EPYC).", "r²SCAN+rVV10 potentials and edges of a bulk crystal in our DFT code (6 atoms): 4 s on 16 vCPUs (AMD EPYC).", "HSE06 band edges of a bulk crystal in our DFT code (6 atoms): 7 s on 16 vCPUs (AMD EPYC).", "r²SCAN+rVV10 relaxation of a slab in our DFT code, 3 runs (18 to 42 atoms): 13 to 440 s each on 16 vCPUs (AMD EPYC, Intel Xeon).", "r²SCAN+rVV10 single point of a slab in our DFT code, 3 runs (18 to 42 atoms): 21 to 96 s each on 16 vCPUs (Intel Xeon)."]}